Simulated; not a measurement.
{"series": "Wet etching by HO₂⁻, as an oxidant, with 3 further water molecules: Ge–H, with F or SiH₃ on the centre", "what_changes": "the number of SiH₃ groups on the centre", "about": "These values are gathered from the members' own records, and the series may have further members that aren't given here. A pair of members is compared in the methods that have both. The methods disagree on it if two put it in opposite orders, each by more than any stated margin, and it's otherwise too close to tell if one is within that margin. Signs are counted likewise. A percentage is null where the mean size is within the margin. Agreement between methods doesn't show that they're right.", "quantities": [{"quantity": "the free-energy barrier at 25 °C, in kJ/mol, as the largest rise from the separate reactants, their complex or an intermediate", "methods_and_checks": ["Each cluster is a free molecule, whose name gives the bond that breaks after a dash, or as atoms 1 and 2 of its SMILES, and one step's rate isn't a film's etch rate. The functionals' values are def2-TZVPD single points by PySCF 2.15.1, in SMD water unless another continuum is named, on B3LYP-D4's structures, which a learned potential proposed, and with B3LYP-D4's vibrations. Any CCSD(T) is Psi4 1.11's DLPNO, with MP2's correction to the basis limit and ωB97M-V's solvation. The separate reactants are the cluster alone, and the etchant with its waters, each at 1 mol/L but for water, which is pure. Every method's barrier is along the path whose top is the lowest found by ωB97M-V, though it may start from a minimum beside that path, and every method's highest free energy is on that same path, which needn't be the lowest by the other methods. These calculations missed their check against measurements. ωB97M-V's barriers are 13 kJ/mol (17%) off on average for molecules in water, and order 49 of 53 clearly different pairs rightly, but its differences are about as far off as the measured ones are large. Against films' etch rates it's 27 kJ/mol (30%) off for Si, Ge and their compounds, and 44 (54%) too low for metals' oxides. It orders only 24 of 35 clear pairs of films rightly, and wrongly makes nitride faster than silica in dilute HF, and Ge slower than Si in H₂O₂.", "In our oxidations by peroxides, ωB97M-V is on average 14 kJ/mol (about 12% of the barrier) above CCSD(T) at 100 highest saddles whose O–O is over 1.7 Å, by up to 49, but on average level with it at 292 shorter ones. So a barrier with a long O–O is probably too high, and its choice between two mechanisms with unlike O–O lengths is unreliable.", "The products' complex is the lowest oxidised form that was found, which may lie further steps beyond the last saddle."], "members": [{"member": "GeF₃–H", "note": "Oxidation in several steps.", "ωB97M-V": 112.8, "PBE0-D3(BJ)": 103.7, "r²SCAN-D4": 69.3, "LC-ωPBE-D3(BJ)": 133.9, "CCSD(T)": 119.5, "ωB97M-V in C-PCM": 114.6}, {"member": "Ge(SiH₃)F₂–H", "note": "Oxidation in several steps.", "ωB97M-V": 125.9, "PBE0-D3(BJ)": 103.8, "LC-ωPBE-D3(BJ)": 147.6, "ωB97M-V in C-PCM": 127.1}, {"member": "Ge(SiH₃)₂F–H", "note": "Oxidation in several steps.", "ωB97M-V": 117.6, "PBE0-D3(BJ)": 100.9, "r²SCAN-D4": 71.6, "LC-ωPBE-D3(BJ)": 139.5, "ωB97M-V in C-PCM": 114.8}, {"member": "Ge(SiH₃)₃–H", "note": "Oxidation in one step.", "ωB97M-V": 139.8, "PBE0-D3(BJ)": 114.1, "r²SCAN-D4": 77.7, "LC-ωPBE-D3(BJ)": 166.0, "ωB97M-V in C-PCM": 145.0}]}, {"quantity": "the path's highest free energy above the separate reactants at 25 °C, in kJ/mol", "methods_and_checks": ["Each cluster is a free molecule, whose name gives the bond that breaks after a dash, or as atoms 1 and 2 of its SMILES, and one step's rate isn't a film's etch rate. The functionals' values are def2-TZVPD single points by PySCF 2.15.1, in SMD water unless another continuum is named, on B3LYP-D4's structures, which a learned potential proposed, and with B3LYP-D4's vibrations. Any CCSD(T) is Psi4 1.11's DLPNO, with MP2's correction to the basis limit and ωB97M-V's solvation. The separate reactants are the cluster alone, and the etchant with its waters, each at 1 mol/L but for water, which is pure. Every method's barrier is along the path whose top is the lowest found by ωB97M-V, though it may start from a minimum beside that path, and every method's highest free energy is on that same path, which needn't be the lowest by the other methods. These calculations missed their check against measurements. ωB97M-V's barriers are 13 kJ/mol (17%) off on average for molecules in water, and order 49 of 53 clearly different pairs rightly, but its differences are about as far off as the measured ones are large. Against films' etch rates it's 27 kJ/mol (30%) off for Si, Ge and their compounds, and 44 (54%) too low for metals' oxides. It orders only 24 of 35 clear pairs of films rightly, and wrongly makes nitride faster than silica in dilute HF, and Ge slower than Si in H₂O₂.", "In our oxidations by peroxides, ωB97M-V is on average 14 kJ/mol (about 12% of the barrier) above CCSD(T) at 100 highest saddles whose O–O is over 1.7 Å, by up to 49, but on average level with it at 292 shorter ones. So a barrier with a long O–O is probably too high, and its choice between two mechanisms with unlike O–O lengths is unreliable.", "The products' complex is the lowest oxidised form that was found, which may lie further steps beyond the last saddle."], "members": [{"member": "GeF₃–H", "ωB97M-V": 48.2, "PBE0-D3(BJ)": 44.1, "r²SCAN-D4": 41.4, "LC-ωPBE-D3(BJ)": 74.2, "CCSD(T)": 65.3, "ωB97M-V in C-PCM": 54.0}, {"member": "Ge(SiH₃)F₂–H", "ωB97M-V": 96.3, "PBE0-D3(BJ)": 79.5, "LC-ωPBE-D3(BJ)": 123.2, "ωB97M-V in C-PCM": 87.8}, {"member": "Ge(SiH₃)₂F–H", "ωB97M-V": 111.7, "PBE0-D3(BJ)": 100.9, "r²SCAN-D4": 65.7, "LC-ωPBE-D3(BJ)": 139.5, "ωB97M-V in C-PCM": 102.4}, {"member": "Ge(SiH₃)₃–H", "ωB97M-V": 139.8, "PBE0-D3(BJ)": 114.1, "r²SCAN-D4": 77.7, "LC-ωPBE-D3(BJ)": 166.0, "ωB97M-V in C-PCM": 145.0}]}]}